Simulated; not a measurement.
{"solid": "Ir2P", "about": "A crystal that was tested as a rival to conductors in their atomic layer deposition. It may be unstable, or no solid at these temperatures. It was relaxed from a database's structure, with no shaking. No other forms were searched, so this needn't be the lowest or the usual one.", "method": "Plane-wave PAW DFT, with no Hubbard U or spin–orbit coupling. rev-vdW-DF2 made the structures, and the other functionals are single points on those. Each energy had a search for lower electronic states, and is extrapolated to no smearing. optB88-vdW is close kin to rev-vdW-DF2, so their agreement shows little, and RPBE has no dispersion, which leaves layered and molecular crystals strained or unbound. Every functional's thermal terms come from rev-vdW-DF2's harmonic phonons (by phonopy), at a fixed volume, with no electronic, magnetic or configurational entropy. Melting, sublimation and other changes of phase are ignored.", "lab_check": "This sort of solid hasn't been checked against measurements here.", "formation_in_eV_an_atom": {"from": "solid Ir and black phosphorus", "static_energy": {"rev-vdW-DF2": -0.352, "r²SCAN+rVV10": -0.46, "optB88-vdW": -0.323, "RPBE": -0.395}, "agreement_on_that": "The methods agree on the sign, and range over 0.14 eV an atom, or 36% of their mean.", "enthalpy_at_298_K": {"rev-vdW-DF2": -0.351, "r²SCAN+rVV10": -0.459, "optB88-vdW": -0.322, "RPBE": -0.394}, "free_energy_at_200_°C": {"rev-vdW-DF2": -0.347, "r²SCAN+rVV10": -0.455, "optB88-vdW": -0.318, "RPBE": -0.39}, "free_energy_at_300_°C": {"rev-vdW-DF2": -0.346, "r²SCAN+rVV10": -0.454, "optB88-vdW": -0.317, "RPBE": -0.389}, "free_energy_at_400_°C": {"rev-vdW-DF2": -0.345, "r²SCAN+rVV10": -0.453, "optB88-vdW": -0.316, "RPBE": -0.388}}, "in_rev-vdW-DF2": {"space_group": "Fm-3m (225)", "volume_in_Å³_an_atom": 14.44, "shortest_distances_in_Å": {"Ir–Ir": 2.787, "Ir–P": 2.414}, "structure": {"cell": {"a_Å": 3.942, "b_Å": 3.942, "c_Å": 3.942, "alpha": 60.0, "beta": 60.0, "gamma": 60.0}, "fractional_positions": "P 0.0000 0.0000 0.0000; Ir 0.2500 0.2500 0.2500; Ir 0.7500 0.7500 0.7500"}, "phonons": {"atoms_in_the_supercell": 39, "highest_in_cm⁻¹_with_no_LO–TO_splitting": 420, "zero_point_energy_in_eV_an_atom": 0.037, "entropy_at_298_K_in_J/K_a_mole_of_formula_units": 93.9}}, "run_times": ["rev-vdW-DF2 relaxation of a crystal (3 atoms): 4 s on 16 vCPUs (AMD EPYC).", "rev-vdW-DF2 single point, with a search for lower electronic states (3 atoms): 6 s on 16 vCPUs (AMD EPYC).", "r²SCAN+rVV10 single point, with a search for lower electronic states (3 atoms): 10 s on 16 vCPUs (AMD EPYC).", "optB88-vdW single point, with a search for lower electronic states (3 atoms): 6 s on 16 vCPUs (AMD EPYC).", "RPBE single point, with a search for lower electronic states (3 atoms): 7 s on 16 vCPUs (AMD EPYC).", "rev-vdW-DF2 forces for phonopy's finite displacements, in the DFT code (39 atoms): 38 s on 16 vCPUs (AMD EPYC)."]}